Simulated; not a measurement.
{"reaction": "GeCl4 + Si2Cl6 → GeCl3SiCl3 + SiCl4", "what": "Silylation in the gas: Cl on Ge changes places with SiCl3 on the Si of Si2Cl6.", "about": "One reaction of two uncharged molecules in the gas. The first is a precursor for atomic layer or chemical vapour deposition, a fragment of one or the product of its earlier exchanges, and the other a co-reactant, etchant, by-product or radical that it may meet. Such reactions run where doses overlap, and are only analogues of those on a surface. The reaction was listed by rule, so the same pair may react faster in another way, and its molecules may never have been made. Each is taken as a monomer, though some, such as BH3 and many of Al's, dimerise. Formulas show which atoms are joined, and no multiple bonds.", "method": {"program": "PySCF 2.15.1, in Gaussian basis sets with density fitting. Elements beyond Kr have scalar-relativistic core potentials, and lighter ones no relativity.", "search": "The learned potential OrbMol-v2 searched each molecule's shapes, conformers and spins. It sought the path from random guesses with the bonds half made, and by drawing the free molecules together, and followed each saddle down on both sides. Isomers of one complex are taken to interconvert freely.", "structures": "The lowest few forms of each molecule and the lowest path's saddles were relaxed in ωB97X-D3(BJ), in def2-TZVP with def2-SVP on C and H. So were that path's intermediates, and the reactants' complex and the deepest one where the potential binds them by over 34 kJ/mol, in one whole spin. That functional also gave the harmonic vibrations (by finite differences), the dipoles, the Mayer bond orders and the Hirshfeld charges, whose free atoms are spherical, spin-restricted Hartree–Fock ones.", "energies": "Single points on those structures in def2-TZVPD, with no counterpoise correction. ωB97M-V is the main method, and each molecule has the spin that is lowest in it. Open shells are unrestricted, and so is a singlet saddle, pair's complex or molecule with a partly filled d shell, where ωB97X-D3(BJ) finds that lower. Those states were tested for stability only in that functional, from which the others start. The d⁰ molecules of Cr, Ru and Os were tested too, unless a doubt says otherwise, but are taken as open shells only where all four functionals prefer that by 8 kJ/mol or more, since exact exchange favours it. Other singlet molecules are restricted and untested. r²SCAN has no exact exchange, and usually puts barriers too low. Spin–orbit coupling is left out, but for the levels of free O, OH and halogen atoms, which are from separate first-order PBE0 runs in our DFT code.", "CCSD(T)": "On restricted Hartree–Fock orbitals with a frozen core, in def2-TZVPP, plus MP2's change on going to def2-QZVPP. It isn't extrapolated to a complete basis. Transition metals' outer s and p shells, and the d shells of Ga to Br and In to I, are correlated in these valence bases with no counterpoise correction, which overbinds their saddles and complexes (by up to 26 kJ/mol, or 39%, in a few tests in MP2).", "thermal_terms": "Ideal gases at 1 bar, of rigid rotors with unscaled harmonic vibrations, each in one conformer. The entropy of modes under about 100 cm⁻¹ is damped by Grimme's formula. All the methods share these terms.", "rates": "Transition-state theory from the free reactants over each saddle, with Eckart's tunnelling. That is in series with their meeting, as hard spheres 5 Å across, and with the products' parting, by detailed balance with such a meeting (or for a single product, with its falling apart at kT/h). They're forward rates, in the limit of high pressure, with any complex in a steady state. An error of 10 kJ/mol changes one eightfold at 300 °C. The shared entropies' error can be tenfold too, and isn't in the spread."}, "known_errors": ["Against measurements on small molecules, ωB97M-V missed three of our five marks. Its reaction enthalpies are off by 7 kJ/mol on average (8%) in 27 cases with no transition metal, which passed, and by 20 (24%) in 14 with one, which missed. Its 16 rates of abstraction are off threefold on average, which passed. Its 12 other rates are off twentyfold, and their changes between like cases by 106%, which missed. The worst are its only two of transition metals: Ti(NMe2)4 with NH3 is ten million times too slow, for no known reason, and Fe(CO)4 with H2, which changes spin, 20,000 times too fast. Its 20 activation energies are off by 7 kJ/mol (42%), which missed. In that order CCSD(T), which lacks that Ti case, is off by 6%, 16%, elevenfold, eightfold and 21%. Four more cases have no calculated rate. Nearly all the rates are of silanes and germanes, and none is of Mo, W, Ru, Rh or Ir, nor of an exchange between centres, a silylation, an addition to an oxo or a transfer of O.", "In 47 random cases with a rate, most of them small, a separate search from other random starts gave one over ten times higher in 1 (2%), by 300,000 times, and over ten times lower in 2.", "DFT refines only the potential's lowest saddle for a stage, unless that fails. "], "molecules": {"GeCl4": {"spin": "singlet", "reacting_bonds": ["Ge–Cl 2.11 Å, order 1.12"], "charges_e": ["Ge +0.42"], "dipole_D": 0.0, "symmetry_number": 12}, "Si2Cl6": {"spin": "singlet", "reacting_bonds": ["Si–Si 2.31 Å, order 0.90"], "charges_e": ["Si +0.24"], "dipole_D": 0.0, "symmetry_number": 6}, "GeCl3SiCl3": {"spin": "singlet", "reacting_bonds": ["Ge–Si 2.35 Å, order 0.85"], "charges_e": ["Ge +0.31"], "dipole_D": 1.4, "symmetry_number": 3}, "SiCl4": {"spin": "singlet", "reacting_bonds": ["Si–Cl 2.02 Å, order 1.25"], "charges_e": ["Si +0.34"], "dipole_D": 0.01, "symmetry_number": 12}}, "reaction_enthalpy_at_298_K_kJ_mol": {"ωB97M-V": -46.6, "PW6B95-D3(BJ)": -43.1, "PBE0-D3(BJ)": -40.9, "r²SCAN-D4": -44.1, "CCSD(T)": -44.7, "range": "5.7 kJ/mol, 13% of their mean size", "signs": "agree"}, "of_which_zero_point_kJ_mol": 0.3, "reaction_entropy_at_298_K_J_mol_K": 4.8, "ωB97M-V_reaction_free_energy_at_1_bar_kJ_mol": {"100 °C": -48.4, "200 °C": -48.8, "300 °C": -49.3, "400 °C": -49.7}, "paths": [{"whole_spin": "singlet", "tries": 192, "path": "The lowest found. A lower one may exist.", "stages": [{"saddle_between": "the reactants' complex and the products' complex, by descents in DFT", "imaginary_mode_cm-1": "199i", "enthalpy_over_the_free_reactants_at_298_K_kJ_mol": {"ωB97M-V": 297.9, "PW6B95-D3(BJ)": 282.9, "PBE0-D3(BJ)": 290.2, "r²SCAN-D4": 295.5, "range": "15.0 kJ/mol, 5% of their mean size", "signs": "agree"}, "of_which_zero_point_kJ_mol": 1.0, "entropy_at_298_K_J_mol_K": -177.4, "parting": ["Ge–Cl 2.28 Å, order 0.62", "Si–Si 2.93 Å, order 0.42"], "forming": ["Ge–Si 3.09 Å, order 0.35", "Si–Cl 2.20 Å, order 0.78"], "charge_on_the_first_reactants_atoms_e": 0.26, "structure_Å": "Cl 0.00 0.00 0.00; Ge -0.51 0.76 -1.94; Cl 0.55 -0.55 -3.19; Cl -2.70 0.20 -1.59; Cl -0.17 2.81 -1.68; Cl -4.66 1.38 -4.24; Si -3.42 -0.09 -3.65; Cl -4.81 -1.46 -2.94; Cl -2.34 -1.30 -4.84; Si -1.56 1.97 -4.58; Cl -2.32 3.83 -4.10; Cl 0.45 2.31 -4.95; Cl -2.23 1.62 -6.52"}]}], "rates": {"°C": [100, 200, 300, 400], "log10_rate_constant_cm3_per_molecule_and_s": {"ωB97M-V": [-57.4, -48.5, -42.7, -38.5], "PW6B95-D3(BJ)": [-55.3, -46.8, -41.3, -37.4], "PBE0-D3(BJ)": [-56.4, -47.7, -42.0, -37.9], "r²SCAN-D4": [-57.1, -48.2, -42.4, -38.3], "range": [2.1, 1.7, 1.4, 1.1]}, "ωB97M-V_log10_chance_per_collision": [-47.8, -38.9, -33.1, -28.9], "ωB97M-V_limited_at_300_°C_by": "a saddle", "ωB97M-V_tunnelling_factor_at_the_highest_saddle": [1.0, 1.0, 1.0, 1.0]}, "run_times": ["search over shapes, conformers and spins, with the learned potential OrbMol-v2, 4 runs (5 to 8 atoms): 10 to 23 s each on 4 vCPUs (AMD EPYC, Intel Xeon).", "ωB97X-D3(BJ) relaxations and vibrations, and single points in four functionals, in PySCF, 3 runs (5 to 8 atoms): 105 to 576 s each on 8 vCPUs (AMD EPYC).", "ωB97X-D3(BJ) relaxations and vibrations, and single points in four functionals, in PySCF (8 atoms): 490 s on 16 vCPUs (AMD EPYC).", "search for a reaction's path, with the learned potential OrbMol-v2, 2 runs (13 atoms): 179 to 292 s each on 16 vCPUs (Intel Xeon).", "ωB97X-D3(BJ) saddle search and vibrations, and single points in four functionals, in PySCF (13 atoms): 6,839 s on 32 vCPUs (AMD EPYC).", "CCSD(T) in a triple-zeta basis, and MP2 in that and a quadruple-zeta one, in PySCF, 2 runs (5 atoms): 164 to 247 s each on 8 vCPUs (AMD EPYC).", "CCSD(T) in a triple-zeta basis, and MP2 in that and a quadruple-zeta one, in PySCF, 2 runs (8 atoms): 1,452 to 1,913 s each on 16 vCPUs (AMD EPYC)."]}